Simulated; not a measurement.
{"material": "I4/mcm CuAl₂(101) on Pnma CuSbS₂(001)", "family": "metals on semiconductors and insulators", "design": {"substrate": "CuSbS2", "film": "CuAl2", "fit": 1}, "method": "One abrupt interface between two stoichiometric slabs in vacuum, at 0 K, with the film strained to the substrate. Each crystal was relaxed beforehand in r²SCAN+rVV10 in VASP. The learned potential PET-MAD ranked its faces and endings, and with D3 chose the arrangement, and but for a ferromagnet set the film's thinning and inner displacements and each slab's far face, which DFT holds as they are. r²SCAN+rVV10 in our DFT code (PAW, 480 eV, dipole correction) relaxed up to 6 Å on each side of the interface, and the same atoms of each slab alone, for up to three pairs of endings. The values are those of the pair with the highest work of separation less what its two cuts cost in the potential. Band edges are those of the unstrained bulk crystals in HSE06, plus any spin–orbit shift from r²SCAN in VASP, lined up by the atoms' potentials in each slab's middle, and followed to the interface along any field there.", "check_against_measurements": {"summary": "The barriers were compared with published measurements on 249 pairs, whatever face was measured and with a pair's two barriers related by its measured gap, and were 0.45 eV off for electrons and 0.53 for holes (root mean square), with the largest misses on wide gaps. Their differences between two substrates under one metal beat predicting none, though for electrons only narrowly without the gaps of over 5 eV, but those between two metals on one substrate didn't: they were 0.44 eV off against 0.38, though 70% of those measured at 0.2 eV or more had the right sign. The works were compared with those of 62 pairs, mostly from liquid drops on ceramics or glass and then raised by 28% (the median by which the solid metals' calculated surface energies exceed their liquids' measured surface tensions), and were 0.76 J/m² too high on average, most of all on nitrides, SiC and diamond, and their differences were worse than predicting none (1.04 against 0.54 J/m²). The dipole is unchecked. Where two metals' barriers were calculated to differ by 0.65 eV or more, the measured difference was typically a third of that, so a ranking of metals is the calculation's, and may not hold in real contacts. The 25 electron barriers that were calculated at 0.6 eV or less, with 1.5 eV or more for holes, were 0.5 eV too low on average. About a fifth of the library was added after this comparison: most of its magnets, ordered alloys and semimetals, every crystal of over 24 atoms, and those with Pr, Nd or a noble gas. Eleven electron barriers with those metals, seven of them Cr's, were then 0.77 eV off, or 0.43 without Cr on BN, which was 2.2 eV too low. Three more were stopped unfinished.", "properties": {"electron barrier": {"bar": "missed, with an error in a change of substrate of 0.63 eV, against a bar of 0.40 and 1.31 for predicting no change", "least_change_taken_as_resolved": "0.65 eV"}, "hole barrier": {"bar": "missed, with an error in a change of substrate of 0.80 eV, against a bar of 0.40 and 1.71 for predicting no change", "least_change_taken_as_resolved": "0.8 eV"}}, "failed": {"a barrier's change between two metals on one substrate": "an error of 0.44 eV, against a bar of 0.40 and 0.38 for predicting no change", "work of separation": "an error in a change of 1.04 J/m², against a bar of 0.45 and 0.54 for predicting no change"}}, "known_limit": "Against measurements of liquid metals on crystals with a gap, this method's works of separation did worse than predicting no change. They are those of ideal, clean faces, and can be many times the measured ones, above all on diamond, SiC and nitrides. Where a line on other endings gives only their values, their warnings weren't printed. Such an ending may have a field, charge in its bands, next to no gap or rearranged atoms, as about half of those in a test of junctions did.", "warnings": ["Nothing tests whether the two crystals would react, or whether this interface could be grown. Other faces, endings or oxygen contents can give very different values."], "caution": "Some of these results are doubtful; see the notes after them.", "substrate": {"formula": "CuSbS2", "space_group": "Pnma", "lattice_lengths_A": [6.042, 3.769, 14.415], "face": "(001)", "cells_in_the_ending": 1, "outer_planes_before_relaxing": "CuS, S at 1.2 Å, Sb at 1.7 Å", "hse06_gap_eV": 1.64, "spin_orbit_coupling_included": true, "bare_ionisation_energy_eV": 5.86, "bare_electron_affinity_eV": 4.22}, "film": {"formula": "CuAl2", "space_group": "I4/mcm", "lattice_lengths_A": [5.99, 5.99, 4.791], "face": "(101)", "cells_in_the_ending": 1, "outer_planes_before_relaxing": "Al, Cu at 0.3 Å, Al at 0.7 Å, Al at 1.9 Å", "bare_work_function_eV": 4.71}, "fit": "2 cells of CuAl₂(101) on 2 of CuSbS₂(001), with [010] along [100], in 45.5 Å² and 106 atoms; the film is strained by +0.9% and −1.7% in the plane and +0.8% along its normal", "values": {"electron_barrier_eV": 0.39, "hole_barrier_eV": 1.25, "work_of_separation_J_per_m2": 1.23, "shortest_distance_across_A": 2.28, "interface_dipole_eV": 0.1}, "standard_errors": {}, "definitions": {"electron_barrier_eV": "The substrate's conduction edge less the Fermi level.", "hole_barrier_eV": "The Fermi level less the substrate's valence edge.", "work_of_separation_J_per_m2": "The energy to part the interface into two relaxed slabs, with the film still strained.", "shortest_distance_across_A": "The shortest distance between an atom of the substrate and one of the film.", "interface_dipole_eV": "How far joining raises the film's levels against the substrate's, from where a common vacuum level puts them."}, "search": ["the learned potential PET-MAD, with D3's dispersion, relaxed 32 placings of 2 pairs of endings, and has a work of separation of 1.37 J/m² for this one", "CuSbS₂ ends, before relaxing and in one cell of its face, in CuS, S at 1.2 Å, Sb at 1.7 Å", "CuAl₂ ends, before relaxing and in one cell of its face, in Al, Cu at 0.3 Å, Al at 0.7 Å, Al at 1.9 Å"], "other_endings": ["in the same DFT with CuSbS₂ ending in Sb, S at 0.5 Å, CuS at 1.6 Å, which ranks 0.21 J/m² behind: electron barrier 0.71 eV, hole barrier 0.93 eV, dipole +0.54 eV and work of separation 1.01 J/m²"], "bonding": "shortest distance across 2.28 Å (Al–S, the film's atom first); contacts within 1.17 times their covalent radii and 0.7 Å of both atoms' shortest: Al–S 8.8 per nm² at 2.28–2.57 Å, Cu–Cu 4.4 per nm² at 2.42–2.43 Å, Cu–S 4.4 per nm² at 2.44–2.49 Å, Al–Cu 8.8 per nm² at 2.52–2.81 Å", "structure": {"cell_A": [[0.0, 6.042, 0.0], [-7.538, 0.0, 0.0], [0.0, 0.0, 53.76]], "symbols": "S Cu S Sb Sb S Cu S S Cu S Sb Sb S Cu S S Cu S Sb Sb S Cu S S Cu S Sb Sb S Cu S S Cu S Sb Sb S Cu S S Cu S Sb Sb S Cu S S Cu S Sb Sb S Cu S S Cu S Sb Sb S Cu S Al Cu Al Al Cu Al Al Cu Al Al Cu Al Al Cu Al Al Cu Al Al Cu Al Al Cu Al Al Cu Al Al Cu Al Al Cu Al Al Cu Al Al Cu Al Al Cu Al", "substrate_atoms": 64, "positions_from_the_learned_potential_A": [[-2.83, 2.34, 6.56], [-2.82, 4.45, 7.22], [-0.94, 5.47, 7.65], [-0.94, 1.81, 8.2], [-2.83, 4.44, 10.18], [-2.83, 0.79, 10.64], [-0.94, 1.51, 11.71], [-0.94, 3.78, 11.8], [-0.94, 0.76, 13.86], [-0.94, 4.53, 13.95], [-2.83, 3.77, 15.03], [-2.83, 1.37, 15.52], [-0.94, 4.67, 17.35], [-0.94, 2.27, 17.83], [-2.83, 1.52, 18.92], [-2.83, 5.28, 19.0], [-2.83, 2.26, 21.07], [-2.83, 4.54, 21.16], [-0.94, 5.29, 22.24], [-0.94, 1.65, 22.72], [-2.83, 4.39, 24.56], [-2.83, 0.75, 25.04], [-0.94, 1.51, 26.12], [-0.94, 3.78, 26.21], [-0.94, 0.76, 28.28], [-0.94, 4.53, 28.36], [-2.82, 3.75, 29.3], [-2.84, 1.35, 29.87], [-1.66, 4.74, 31.56], [-1.43, 2.45, 32.44], [-3.03, 2.17, 34.1], [-3.53, 5.93, 34.34], [-6.6, 2.34, 6.56], [-6.59, 4.45, 7.22], [-4.71, 5.47, 7.65], [-4.71, 1.81, 8.2], [-6.6, 4.44, 10.18], [-6.6, 0.79, 10.64], [-4.71, 1.51, 11.71], [-4.71, 3.78, 11.8], [-4.71, 0.76, 13.86], [-4.71, 4.53, 13.95], [-6.6, 3.77, 15.03], [-6.6, 1.37, 15.52], [-4.71, 4.67, 17.35], [-4.71, 2.27, 17.83], [-6.6, 1.52, 18.92], [-6.6, 5.28, 19.0], [-6.6, 2.26, 21.07], [-6.6, 4.54, 21.16], [-4.71, 5.29, 22.24], [-4.71, 1.65, 22.72], [-6.6, 4.39, 24.56], [-6.6, 0.75, 25.04], [-4.71, 1.51, 26.12], [-4.71, 3.78, 26.21], [-4.71, 0.76, 28.28], [-4.71, 4.53, 28.36], [-6.58, 3.81, 29.47], [-6.59, 1.45, 29.93], [-4.49, 5.09, 32.12], [-5.03, 2.78, 32.96], [-7.14, 2.1, 33.65], [-7.45, 5.73, 33.71], [-6.59, 5.58, 47.2], [-4.9, 3.88, 47.0], [-7.19, 2.85, 46.63], [-1.06, 4.89, 45.42], [-3.32, 3.89, 45.07], [-5.58, 4.9, 44.71], [-7.02, 2.92, 43.55], [-1.8, 3.9, 43.18], [-4.11, 2.93, 42.86], [-5.52, 4.88, 41.66], [-0.3, 3.92, 41.32], [-6.38, 1.86, 40.99], [-4.02, 2.93, 39.78], [-6.33, 3.89, 39.45], [-1.12, 2.93, 39.08], [-6.31, 1.82, 37.99], [-4.86, 3.88, 37.53], [-7.15, 4.8, 37.27], [-0.98, 2.82, 35.85], [-3.22, 3.92, 35.76], [-5.37, 2.68, 35.38], [-2.83, 2.56, 47.2], [-1.13, 0.86, 47.0], [-3.42, 5.88, 46.63], [-4.82, 1.86, 45.42], [-7.09, 0.86, 45.07], [-1.81, 1.88, 44.71], [-3.25, 5.94, 43.55], [-5.57, 0.88, 43.18], [-0.34, 5.95, 42.86], [-1.75, 1.86, 41.66], [-4.06, 0.9, 41.32], [-2.61, 4.88, 40.99], [-0.26, 5.95, 39.77], [-2.55, 0.88, 39.45], [-4.88, 5.93, 39.16], [-2.55, 4.91, 37.96], [-1.07, 0.88, 37.5], [-3.3, 1.92, 37.25], [-4.82, 6.0, 36.32], [-6.95, 0.87, 35.73], [-1.42, 5.51, 35.38]], "relaxed_positions_A": [[-2.83, 2.34, 6.56], [-2.82, 4.45, 7.22], [-0.94, 5.47, 7.65], [-0.94, 1.81, 8.2], [-2.83, 4.44, 10.18], [-2.83, 0.79, 10.64], [-0.94, 1.51, 11.71], [-0.94, 3.78, 11.8], [-0.94, 0.76, 13.86], [-0.94, 4.53, 13.95], [-2.83, 3.77, 15.03], [-2.83, 1.37, 15.52], [-0.94, 4.67, 17.35], [-0.94, 2.27, 17.83], [-2.83, 1.52, 18.92], [-2.83, 5.28, 19.0], [-2.83, 2.26, 21.07], [-2.83, 4.54, 21.16], [-0.94, 5.29, 22.24], [-0.94, 1.65, 22.72], [-2.83, 4.39, 24.56], [-2.83, 0.75, 25.04], [-0.94, 1.51, 26.12], [-0.94, 3.78, 26.21], [-0.94, 0.76, 28.28], [-0.94, 4.53, 28.36], [-2.83, 3.77, 29.32], [-2.82, 1.41, 29.92], [-1.54, 4.79, 31.65], [-1.4, 2.47, 32.42], [-3.02, 2.16, 34.1], [-3.58, 5.9, 34.35], [-6.6, 2.34, 6.56], [-6.59, 4.45, 7.22], [-4.71, 5.47, 7.65], [-4.71, 1.81, 8.2], [-6.6, 4.44, 10.18], [-6.6, 0.79, 10.64], [-4.71, 1.51, 11.71], [-4.71, 3.78, 11.8], [-4.71, 0.76, 13.86], [-4.71, 4.53, 13.95], [-6.6, 3.77, 15.03], [-6.6, 1.37, 15.52], [-4.71, 4.67, 17.35], [-4.71, 2.27, 17.83], [-6.6, 1.52, 18.92], [-6.6, 5.28, 19.0], [-6.6, 2.26, 21.07], [-6.6, 4.54, 21.16], [-4.71, 5.29, 22.24], [-4.71, 1.65, 22.72], [-6.6, 4.39, 24.56], [-6.6, 0.75, 25.04], [-4.71, 1.51, 26.12], [-4.71, 3.78, 26.21], [-4.71, 0.76, 28.28], [-4.71, 4.53, 28.36], [-6.59, 3.82, 29.44], [-6.59, 1.47, 29.92], [-4.45, 5.0, 32.12], [-4.98, 2.71, 32.88], [-7.11, 2.1, 33.69], [-7.52, 5.67, 33.71], [-6.51, 5.58, 47.25], [-4.82, 3.88, 47.05], [-7.11, 2.85, 46.68], [-0.98, 4.88, 45.47], [-3.24, 3.88, 45.12], [-5.5, 4.89, 44.76], [-6.94, 2.91, 43.6], [-1.72, 3.89, 43.23], [-4.03, 2.92, 42.91], [-5.44, 4.87, 41.71], [-0.22, 3.91, 41.37], [-6.3, 1.85, 41.04], [-3.98, 2.94, 39.83], [-6.3, 3.88, 39.51], [-1.09, 2.94, 39.09], [-6.27, 1.8, 38.02], [-4.85, 3.88, 37.6], [-7.15, 4.78, 37.32], [-0.98, 2.82, 35.93], [-3.25, 3.89, 35.78], [-5.37, 2.65, 35.42], [-2.75, 2.55, 47.25], [-1.05, 0.85, 47.05], [-3.34, 5.87, 46.68], [-4.74, 1.86, 45.47], [-7.01, 0.85, 45.12], [-1.73, 1.87, 44.76], [-3.17, 5.93, 43.6], [-5.49, 0.87, 43.23], [-0.26, 5.94, 42.91], [-1.67, 1.85, 41.71], [-3.98, 0.89, 41.37], [-2.53, 4.87, 41.04], [-0.22, 5.94, 39.81], [-2.5, 0.88, 39.5], [-4.84, 5.93, 39.2], [-2.54, 4.89, 37.98], [-1.06, 0.86, 37.55], [-3.32, 1.88, 37.3], [-4.82, 5.99, 36.35], [-6.98, 0.85, 35.76], [-1.46, 5.48, 35.44]], "largest_force_eV_per_A": 0.033}, "notes_on_the_results": {"warnings": ["The interface has rearranged, moving an atom of S in CuSbS₂ by 1.3 Å. The work includes that, and another search could end elsewhere."]}, "run_times": ["structure search with the learned potential PET-MAD and D3 (106 atoms): 180 s on 16 vCPUs (AMD EPYC).", "r²SCAN+rVV10 potentials and edges of a bulk crystal in our DFT code (16 atoms): 7 s on 16 vCPUs (AMD EPYC).", "HSE06 band edges of a bulk crystal in our DFT code (16 atoms): 11 s on 16 vCPUs (AMD EPYC).", "r²SCAN+rVV10 relaxation of a slab in our DFT code, 5 runs (42 to 106 atoms): 44 to 300 s each on 16 vCPUs (AMD EPYC).", "r²SCAN+rVV10 single point of a slab in our DFT code, 5 runs (42 to 106 atoms): 29 to 319 s each on 16 vCPUs (AMD EPYC, Intel Xeon)."]}